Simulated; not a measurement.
{"property": "ideal tensile strength", "host": "Ge", "host_structure": "diamond-cubic", "load": "tension along [1 1 1]", "guest": "C on 1 of 16 Ge sites", "cell": "Ge15C", "series": ["The ideal strength of diamond-cubic Ge in tension along [1 1 1], with a guest on 1 of 16 Ge sites", "The ideal strength of diamond-cubic Ge in tension along [1 1 1], by its share of C on Ge sites"], "definition": "The crystal is stretched along [1 1 1], which is z, with its atoms and the other five stresses relaxed. The x axis is along [1 -1 0]. The guests form an ordered, neutral superlattice, whether or not so much would dissolve. Its planes of guests can set the peak, so a random solution's strength may be quite different. The ideal strength is the first peak of the true stress against the engineering strain, along a path that keeps the cell's periodicity and the symmetry that the load leaves. It is an upper bound for a crystal with no defects, and real ones usually fail far below it.", "method": "r²SCAN, PBEsol and RPBE each relaxed the crystal and followed its own path, in VASP 6.6.1 (a patched build), in a cell of 16 atoms with 216 k-points and Gaussian smearing of 0.1 eV. All values are from plane waves to 600 eV and the PAW datasets Ge_d_GW and C_GW_new. Stresses were corrected for the basis's Pulay stress. An optimiser of ours relaxed whatever the load's symmetry leaves free, until what was left should change the stress by about 1% or 0.02 GPa, though a point, even the peak, can be some 6% high where the crystal is about to give way. The highest point was then nudged, within that symmetry, and relaxed again more tightly. A fall of under 2% or 0.1 GPa isn't counted as a peak. The peak is the highest calculated point, so its strain can be off by half a step, and its stress can be about 2% low. HSE06 is a single point at r²SCAN's peak, on 8 k-points. Its stress is the slope of its energy along that path, with r²SCAN's change to the finer mesh added, so it only estimates its own peak. The runs had no spin, and at the highest stress a start from parallel moments found no lower state. With no load, the cell was also relaxed from a shake, which found nothing over 0.015 eV lower. It was then relaxed with each unlike bond of the guest pulled open by 1 Å, which found nothing over 0.01 eV lower. The pure host's path, on its own usual k-mesh, was tested near its highest stress, and further back if it was unstable there. The test took the phonons by finite displacements (Phonopy), at the 16 wavevectors of a supercell of 32 atoms with 54 k-points, and long waves in every direction from the elastic constants under that stress. It misses instabilities at other wavevectors, and any that has healed by that strain. Wavevectors are in the conventional cell's reciprocal vectors. Gaps are those on the k-mesh. There is no spin–orbit coupling, zero-point motion or temperature.", "known_errors": "Values of this sort haven't been checked against measurements. In a sample of cases, a finer k-mesh with less smearing moved most peaks by under 1%, but several metals' by up to 7%. Where a curve pauses, the mesh can also decide whether that pause counts as the first peak, and so change the value severalfold. Single points in a second code, our DFT code, on the same structures gave most peak stresses within 2%, and all over 1 GPa within 6%. Where PBEsol's peak was estimated in the same way as HSE06's, as a test, it missed that functional's own by 1% at the median, but by over 10% in a few cases. With free carriers the first slope is less certain than the peak. On the finer mesh with less smearing it rose by 6% with B in Si, though it didn't move with Si in AlN.", "doubts": ["Some of these results are doubtful; see the notes after them."], "peak_stress_GPa": {"r2SCAN": 11.6, "PBEsol": 11.0, "RPBE": 8.07, "HSE06": 12.8}, "agreement": "The methods span 4.73 GPa, or 44% of their mean size.", "strain_at_the_peak_percent": {"r2SCAN": 15.0, "PBEsol": 20.0, "RPBE": 16.9}, "how_the_path_ends": {"r2SCAN, PBEsol and RPBE": "The stress passes through a smooth peak."}, "earlier_instability": "Whether a distortion that the path forbids sets in earlier wasn't tested. In r²SCAN, in the pure host, no tested phonon or long wave is clearly unstable at a strain of 15.0%, where the stress is 98% of its highest.", "pure_host_peak_stress_on_the_same_k_points_GPa": {"r2SCAN": 14.6, "PBEsol": 13.6, "RPBE": 10.9}, "change_from_the_pure_host_percent": {"r2SCAN": -20.6, "PBEsol": -18.9, "RPBE": -26.0}, "agreement_on_the_change": "The methods agree on the sign. They span 7.1 percentage points, or 33% of their mean size.", "unstrained_crystal": {"space_group": "F-43m (216)", "conventional_cell_to_which_the_indices_refer_as_a_mean_over_the_supercell": {"r2SCAN": {"a_ang": 5.555}, "PBEsol": {"a_ang": 5.542}, "RPBE": {"a_ang": 5.683}}, "volume_that_the_guest_adds_good_to_about_1_r2SCAN_ang3": -23.8, "structure_r2SCAN": {"cell_ang": [[-3.928, -2.268, 6.415], [3.928, -2.268, 6.415], [0.0, 4.536, 6.415]], "atoms_ang": ["Ge 0.000 0.000 2.169", "Ge 0.000 2.266 3.209", "Ge 0.000 2.491 5.692", "Ge 1.962 -1.133 3.209", "Ge 2.157 -1.246 5.692", "Ge 1.962 1.133 6.413", "Ge 1.972 1.138 8.817", "Ge -1.962 -1.133 3.209", "Ge -2.157 -1.246 5.692", "Ge -1.962 1.133 6.413", "Ge -1.972 1.138 8.817", "Ge 0.000 -2.266 6.413", "Ge 0.000 -2.277 8.817", "Ge 0.000 0.000 9.622", "Ge 0.000 0.000 12.037", "C 0.000 0.000 0.000"]}}, "path_r2SCAN": {"columns": ["strain_percent", "stress_GPa", "energy_meV_per_atom", "volume_change_percent", "strain_along_x_percent", "strain_along_y_percent", "the_Ge–C_bond_that_stretches_most_ang", "gap_eV"], "rows": ["0.0 | -0.01 | 0.0 | 0.0 | 0.0 | 0.0 | 2.169 | 0.0", "1.0 | 1.46 | 1.0 | 0.6 | -0.2 | -0.2 | 2.189 | 0.0", "2.5 | 3.57 | 6.0 | 1.7 | -0.4 | -0.4 | 2.22 | 0.0", "5.0 | 6.8 | 23.4 | 3.6 | -0.7 | -0.7 | 2.28 | 0.0", "7.5 | 9.45 | 50.4 | 5.4 | -1.0 | -1.0 | 2.384 | 0.0", "10.0 | 11.0 | 84.3 | 7.4 | -1.2 | -1.2 | 2.62 | 0.0", "12.5 | 11.5 | 121.3 | 9.3 | -1.4 | -1.4 | 2.943 | 0.0", "15.0 | 11.6 | 158.5 | 11.5 | -1.5 | -1.5 | 3.313 | 0.0", "17.5 | 11.6 | 196.1 | 13.8 | -1.6 | -1.6 | 3.625 | 0.0", "20.0 | 11.3 | 233.3 | 16.2 | -1.6 | -1.6 | 3.899 | 0.0"]}, "path_PBEsol_strain_percent_and_stress_GPa": "0.0 -0.07; 1.0 1.18; 2.5 3.06; 5.0 6.08; 7.5 8.64; 10.0 10.4; 11.2 10.6; 12.5 10.9; 13.8 10.8; 15.0 11.0; 17.5 11.0; 20.0 11.0; 21.2 10.9; 22.5 10.4", "path_RPBE_strain_percent_and_stress_GPa": "0.0 0.01; 1.0 1.18; 2.5 2.8; 5.0 5.29; 7.5 7.21; 8.8 7.8; 10.0 7.96; 12.5 7.87; 15.0 7.84; 16.2 7.99; 16.9 8.07; 17.5 7.95; 20.0 8.02; 22.5 7.66", "at_the_highest_stress_r2SCAN": {"space_group": "R3m (160)", "stresses_xx_yy_zz_yz_xz_xy_GPa_tension_positive": [0.0, 0.0, 11.6, 0.0, 0.0, 0.0], "bonds_in_the_cell_with_their_lengths_unstrained_and_here_ang": ["1 Ge–C: 2.17 to 3.31", "3 Ge–Ge: 2.40 to 2.68", "1 Ge–Ge: 2.41 to 2.67", "3 Ge–Ge: 2.49 to 2.72", "6 Ge–Ge: 2.40 to 2.46", "3 Ge–Ge: 2.41 to 2.47", "6 Ge–Ge: 2.49 to 2.55", "3 Ge–Ge: 2.40 to 2.44", "3 Ge–Ge: 2.49 to 2.43", "3 Ge–C: 2.17 to 2.03"], "structure": {"cell_ang": [[-3.868, -2.233, 7.377], [3.868, -2.233, 7.377], [0.0, 4.467, 7.377]], "atoms_ang": ["Ge 0.000 0.000 2.897", "Ge 0.000 2.256 3.790", "Ge 0.000 2.487 6.496", "Ge 1.954 -1.128 3.790", "Ge 2.154 -1.243 6.496", "Ge 1.958 1.130 7.413", "Ge 1.957 1.130 10.088", "Ge -1.954 -1.128 3.790", "Ge -2.154 -1.243 6.496", "Ge -1.958 1.130 7.413", "Ge -1.957 1.130 10.088", "Ge 0.000 -2.260 7.413", "Ge 0.000 -2.259 10.088", "Ge 0.000 0.000 11.075", "Ge 0.000 0.000 13.742", "C 0.000 0.000 -0.416"]}}, "gaps_there_on_HSE06's_mesh_eV": {"HSE06": 0.0, "r2SCAN": 0.0}, "notes_on_the_results": {"doubts": ["HSE06's estimate is rough, since on its coarser k-mesh the same estimate of r²SCAN's own stress is 26% off."]}, "run_times": ["r²SCAN relaxation of the crystal, in VASP, 2 runs (2 atoms): 35 to 154 s each on 16 vCPUs (AMD EPYC).", "r²SCAN relaxations of the crystal with its guest, in VASP (16 atoms): 4,865 s on 32 vCPUs (Intel Xeon).", "r²SCAN relaxation of the crystal, in VASP (16 atoms): 4,697 s on 32 vCPUs (AMD EPYC).", "r²SCAN relaxations along the path, in VASP, 6 runs (16 atoms): 1,277 to 4,616 s each on 32 vCPUs (AMD EPYC, Intel Xeon).", "r²SCAN relaxations along the path, in VASP, 3 runs (2 atoms): 599 to 1,359 s each on 16 vCPUs (AMD EPYC).", "r²SCAN phonons and stiffness of the unstrained crystal, in VASP (32 atoms): 3,230 s on 32 vCPUs (AMD EPYC).", "r²SCAN phonons and stiffness of the strained crystal, in VASP (32 atoms): 3,542 s on 32 vCPUs (AMD EPYC).", "r²SCAN single point at the peak, and a trial of moments, in VASP (16 atoms): 966 s on 32 vCPUs (AMD EPYC).", "HSE06 single point at the peak, in VASP (16 atoms): 1,470 s on 32 vCPUs (AMD EPYC).", "r²SCAN single point at the peak, in VASP (16 atoms): 208 s on 32 vCPUs (AMD EPYC).", "PBEsol relaxation of the crystal, in VASP (16 atoms): 789 s on 32 vCPUs (AMD EPYC).", "PBEsol relaxations along the path, in VASP, 5 runs (16 atoms): 1,158 to 1,946 s each on 32 vCPUs (AMD EPYC).", "PBEsol relaxation of the crystal, in VASP (2 atoms): 47 s on 16 vCPUs (AMD EPYC).", "PBEsol relaxations along the path, in VASP (2 atoms): 246 s on 16 vCPUs (AMD EPYC).", "RPBE relaxation of the crystal, in VASP (16 atoms): 532 s on 32 vCPUs (AMD EPYC).", "RPBE relaxations along the path, in VASP, 5 runs (16 atoms): 1,258 to 2,936 s each on 32 vCPUs (AMD EPYC, Intel Xeon).", "RPBE relaxation of the crystal, in VASP (2 atoms): 286 s on 16 vCPUs (AMD EPYC).", "RPBE relaxations along the path, in VASP (2 atoms): 267 s on 16 vCPUs (Intel Xeon)."]}